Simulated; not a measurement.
{"formula": "KCuPdS5", "space_group": "P2_1/m", "property": "effective masses", "method": {"name": "r²SCAN without spin–orbit coupling or phonons, as the bare bands' conductivity masses, averaged over each edge's carriers at 300 K", "program": "The DFT code and BoltzTraP2 26.3.1", "known_error": "In our tests against HSE06 with spin–orbit coupling, r²SCAN's mean masses were 8% off for the electrons of 12 semiconductors and 13% off for the holes of nine, which were mostly too light."}, "notes": ["A carrier's mass is the harmonic mean over directions.", "The distance to the next band is the least at one k-point, among the states within 0.1 eV of the edge.", "Coordinates of k are in the reciprocal axes of the conventional cell.", "The remaining notes are on the crystal's structure and ground state.", "r²SCAN puts Cu's and Ag's filled d levels too high, so such a compound's gap is typically 0.6 to 1.1 eV too narrow, and can close."], "values": {"electron_mass_mₑ": 2.0, "electron_masses_by_direction_mₑ": {"at 16° from c": 1.4, "along b": 2.4, "at 16° from the normal to the bc plane": 3.4}, "electron_density_of_states_mass_mₑ": 4.2, "effective_density_of_conduction_states_at_300_K_per_cm3": 2.2e+20, "conduction_bottom_at": "near k = (0.5, 0.42, −0.5)", "distance_to_the_next_conduction_band_eV": 0.0, "hole_mass_mₑ": 1.4, "hole_masses_by_direction_mₑ": {"at 2° from the normal to the ab plane": 0.9, "at 2° from a": 1.2, "along b": 3.6}, "hole_density_of_states_mass_mₑ": 2.6, "effective_density_of_valence_states_at_300_K_per_cm3": 1e+20, "valence_top_at": "near k = (0.49, 0.4, 0.01)", "distance_to_the_next_valence_band_eV": 0.0}, "structure": {"cell": {"a": 6.048, "b": 6.785, "c": 8.518, "beta": 102.07}, "sites": [["K", "2e", 0.2261, 0.25, 0.4486], ["Cu", "2e", 0.4097, 0.25, 0.8894], ["Pd", "2a", 0, 0, 0], ["S", "2e", 0.5629, 0.25, 0.1601], ["S", "2e", 0.7709, 0.25, 0.6098], ["S", "2e", 0.7768, 0.25, 0.8504], ["S", "4f", 0.2063, 0.5158, 0.7935]], "relaxed_in": "r²SCAN", "starting_structure": "a guess, made by putting other elements into another crystal's structure, and relaxing or resizing it with learned potentials"}, "ground_state": {"method": "r²SCAN", "program": "dft", "energy_above_hull_meV_per_atom": 0, "magnetic_order": "none"}, "run_times": {"this_property": ["r²SCAN single point with band energies, 5 runs (16 atoms, 30 k-points): from 6 s (bands at 53 k-points) to 37 s (bands at 320 k-points) on 16 vCPUs, summing to 99 s.", "r²SCAN single point with band energies, 2 runs (16 atoms, 30 k-points): 17 s (bands at 9 k-points) and 23 s (bands at 2 k-points) on 4 vCPUs (Intel Xeon).", "BoltzTraP2, band interpolation and Boltzmann transport (16 atoms, 6 bands, 560 irreducible k-points): 27 s on 4 vCPUs (AMD EPYC).", "Together these used 31 vCPU-minutes."]}}